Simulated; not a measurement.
{"material": "Pm-3m ThTe(110) on P-1 Mg₂V₂O₇(001)", "family": "metals on semiconductors and insulators", "design": {"substrate": "Mg2V2O7", "film": "ThTe", "fit": 1}, "method": "One abrupt interface between two stoichiometric slabs in vacuum, at 0 K, with the film strained to the substrate. Indices are on the axes of each space group's standard setting. Each crystal was relaxed beforehand in r²SCAN+rVV10 in VASP. The learned potential PET-MAD ranked its faces and endings, and with D3 chose the arrangement, and but for magnetic metals and some other magnets set the film's thinning and inner displacements and each slab's far face, which DFT holds as they are. r²SCAN+rVV10 in our DFT code (PAW, 480 eV, dipole correction) relaxed up to 6 Å on each side of the interface, and the same atoms of each slab alone, for up to three pairs of endings. The values are those of the pair with the highest work of separation less the cost of its two cuts, which is the potential's less what the bare slabs gain in DFT. Band edges are those of the unstrained bulk crystals in HSE06, plus any spin–orbit shift from r²SCAN in VASP, lined up by the atoms' potentials in each slab's middle, and followed to the interface along any field there.", "check_against_measurements": {"summary": "The barriers were compared with published measurements on 249 pairs, whatever face was measured and with a pair's two barriers related by its measured gap, and were 0.45 eV off for electrons and 0.53 for holes (root mean square), with the largest misses on wide gaps. Their differences between two substrates under one metal beat predicting none, though for electrons only narrowly without the gaps of over 5 eV, but those between two metals on one substrate didn't: they were 0.44 eV off against 0.38, though 70% of those measured at 0.2 eV or more had the right sign. The works were compared with those of 62 pairs, mostly from liquid drops on ceramics or glass and then raised by 28% (the median by which the solid metals' calculated surface energies exceed their liquids' measured surface tensions), and were 0.76 J/m² too high on average, most of all on nitrides, SiC and diamond, and their differences were worse than predicting none (1.04 against 0.54 J/m²). The dipole is unchecked. Where two metals' barriers were calculated to differ by 0.65 eV or more, the measured difference was typically a third of that, so a ranking of metals is the calculation's, and may not hold in real contacts. The 25 electron barriers that were calculated at 0.6 eV or less, with 1.5 eV or more for holes, were 0.5 eV too low on average. About a fifth of the library was added after this comparison: most of its magnets, ordered alloys and semimetals, every crystal of over 24 atoms, and those with Pr, Nd or a noble gas. Eleven electron barriers with those metals, seven of them Cr's, were then 0.77 eV off, or 0.43 without Cr on BN, which was 2.2 eV too low. Three more were stopped unfinished.", "properties": {"electron barrier": {"bar": "missed, with an error in a change of substrate of 0.63 eV, against a bar of 0.40 and 1.31 for predicting no change", "least_change_taken_as_resolved": "0.65 eV"}, "hole barrier": {"bar": "missed, with an error in a change of substrate of 0.80 eV, against a bar of 0.40 and 1.71 for predicting no change", "least_change_taken_as_resolved": "0.8 eV"}}, "failed": {"a barrier's change between two metals on one substrate": "an error of 0.44 eV, against a bar of 0.40 and 0.38 for predicting no change", "work of separation": "an error in a change of 1.04 J/m², against a bar of 0.45 and 0.54 for predicting no change"}}, "known_limit": "Against measurements of liquid metals on crystals with a gap, this method's works of separation did worse than predicting no change. They are those of ideal, clean faces, and can be many times the measured ones, above all on diamond, SiC and nitrides.", "warnings": ["Nothing tests how far the two crystals would react in time, or whether this interface could be grown. Other faces, endings or oxygen contents can give very different values."], "caution": "Some of these results are doubtful; see the notes after them.", "substrate": {"formula": "Mg2V2O7", "space_group": "P-1", "lattice_lengths_A": [4.923, 5.367, 10.513], "face": "(001)", "cells_in_the_ending": 1, "outer_planes_before_relaxing": "O₂, Mg at 0.4 Å, V at 0.9 Å, O₂ at 1.8 Å", "on_the_relaxed_bare_face": "each element's outermost atom lies at a depth of 0.0 Å for O, 0.6 Å for Mg and 1.0 Å for V", "hse06_gap_eV": 4.22, "r2scan_rvv10_gap_without_spin_orbit_coupling_eV": 3.02, "spin_orbit_coupling_included": false, "bare_ionisation_energy_eV": 8.21, "bare_electron_affinity_eV": 3.99}, "film": {"formula": "ThTe", "space_group": "Pm-3m", "lattice_lengths_A": [3.852, 3.852, 3.852], "face": "(110)", "cells_in_the_ending": 1, "outer_planes_before_relaxing": "ThTe, ThTe at 2.7 Å", "on_the_relaxed_bare_face": "each element's outermost atom lies at a depth of 0.0 Å for Te and 0.3 Å for Th", "note": "The lattice lengths are the unstrained crystal's, and the bare levels the strained film's.", "bare_work_function_eV": 2.64}, "fit": "5 cells of ThTe(110) on 4 of Mg₂V₂O₇(001), with [1-1-1] along [110], in 104.5 Å² and 226 atoms; the film is strained by +2.9% and −3.1% in the plane and +0.2% along its normal", "values": {"electron_barrier_eV": 0.33, "hole_barrier_eV": 3.89, "work_of_separation_J_per_m2": 1.98, "shortest_distance_across_A": 2.07, "interface_dipole_eV": -1.68}, "standard_errors": {"electron_barrier_eV": 0.2, "hole_barrier_eV": 0.2, "interface_dipole_eV": 0.2}, "definitions": {"electron_barrier_eV": "The substrate's conduction edge less the Fermi level.", "hole_barrier_eV": "The Fermi level less the substrate's valence edge.", "work_of_separation_J_per_m2": "The energy to part the interface into two relaxed slabs, with the film still strained.", "shortest_distance_across_A": "The shortest distance between an atom of the substrate and one of the film.", "interface_dipole_eV": "How far joining raises the film's levels against the substrate's, from where a common vacuum level puts them.", "standard_errors": "Rough allowances for tied endings, a field in a slab, charge in r²SCAN's bands or a semimetal's gap on the k-mesh. They aren't statistical, and leave out the method's own error."}, "search": ["the learned potential PET-MAD, with D3's dispersion, relaxed 32 placings, and has a work of separation of 1.81 J/m² for this one", "Mg₂V₂O₇ ends, before relaxing and in one cell of its face, in O₂, Mg at 0.4 Å, V at 0.9 Å, O₂ at 1.8 Å", "ThTe ends, before relaxing and in one cell of its face, in ThTe, ThTe at 2.7 Å"], "other_endings": [], "bonding": "shortest distance across 2.07 Å (Th–O, the film's atom first); contacts within 1.17 times their covalent radii and 0.7 Å of both atoms' shortest: Th–O 12.4 per nm² at 2.07–2.55 Å, Th–V 1.0 per nm² at 2.73 Å, Te–Mg 1.9 per nm² at 3.10–3.20 Å", "structure": {"cell_A": [[4.139, 5.309, 0.0], [-11.415, 10.618, 0.0], [0.0, 0.0, 46.08]], "symbols": "O O Mg V O O O V Mg O O O O Mg V O O O V Mg O O O O Mg V O O O V Mg O O O O Mg V O O O V Mg O O O O Mg V O O O V Mg O O O O Mg V O O O V Mg O O O O Mg V O O O V Mg O O O O Mg V O O O V Mg O O O O Mg V O O O V Mg O O O O Mg V O O O V Mg O O O O Mg V O O O V Mg O O O O Mg V O O O V Mg O O O O Mg V O O O V Mg O O O O Mg V O O O V Mg O O O O Mg V O O O V Mg O O O O Mg V O O O V Mg O O Th Te Th Te Th Te Th Te Th Te Th Te Th Te Th Te Th Te Th Te Th Te Th Te Th Te Th Te Th Te Th Te Th Te Th Te Th Te Th Te Th Te Th Te Th Te Th Te Th Te", "substrate_atoms": 176, "positions_from_the_learned_potential_A": [[-3.07, 8.42, 6.8], [-4.74, 6.16, 7.07], [-1.68, 9.79, 7.38], [-4.16, 7.58, 7.76], [-5.43, 8.57, 8.34], [-2.83, 10.46, 8.75], [-3.47, 7.34, 9.42], [-2.5, 5.98, 10.07], [-4.97, 8.35, 10.56], [-1.12, 6.59, 10.85], [-4.23, 10.21, 11.0], [-1.52, 9.16, 11.84], [-3.8, 7.45, 12.09], [-4.86, 5.69, 12.3], [-2.44, 8.16, 12.86], [-1.39, 6.87, 13.55], [-2.94, 9.07, 14.13], [-5.32, 10.56, 14.31], [-5.62, 6.33, 15.11], [-4.14, 9.55, 15.62], [-4.83, 7.65, 15.79], [-2.13, 5.88, 16.04], [-5.47, 10.56, 16.88], [-2.77, 8.79, 17.13], [-3.45, 6.89, 17.3], [-1.98, 10.11, 17.81], [-2.28, 5.88, 18.61], [-4.66, 7.37, 18.78], [-6.21, 9.57, 19.36], [-5.16, 8.27, 20.06], [-1.95, 5.44, 20.62], [-3.82, 8.94, 20.9], [-1.15, 7.24, 21.08], [-3.39, 6.11, 22.08], [-1.53, 9.78, 22.14], [-2.61, 8.01, 22.22], [-5.27, 10.8, 23.01], [-4.23, 9.75, 23.96], [-4.87, 5.7, 24.43], [-2.52, 7.66, 24.22], [-3.56, 8.65, 25.19], [-1.4, 6.28, 25.08], [-2.82, 8.8, 26.88], [-5.11, 8.17, 26.06], [-8.0, 8.42, 6.8], [-5.52, 11.47, 7.07], [-6.6, 9.79, 7.38], [-4.94, 12.89, 7.76], [-6.21, 13.88, 8.34], [-7.75, 10.46, 8.75], [-4.25, 12.65, 9.42], [-3.29, 11.29, 10.07], [-5.75, 13.66, 10.56], [-6.04, 6.59, 10.85], [-9.15, 10.21, 11.0], [-6.45, 9.16, 11.84], [-4.58, 12.76, 12.09], [-5.65, 11.0, 12.3], [-7.36, 8.16, 12.86], [-6.31, 6.87, 13.55], [-7.86, 9.07, 14.13], [-10.25, 10.56, 14.31], [-6.4, 11.64, 15.11], [-9.07, 9.55, 15.62], [-5.62, 12.96, 15.79], [-2.91, 11.19, 16.04], [-10.39, 10.56, 16.88], [-7.69, 8.79, 17.13], [-4.24, 12.2, 17.3], [-6.9, 10.11, 17.81], [-3.06, 11.19, 18.61], [-5.44, 12.68, 18.78], [-6.99, 14.88, 19.36], [-5.94, 13.58, 20.06], [-2.73, 10.75, 20.62], [-8.74, 8.99, 20.9], [-6.09, 7.28, 21.09], [-4.3, 11.53, 21.82], [-6.64, 9.89, 22.47], [-7.55, 8.03, 22.24], [-10.22, 10.78, 22.97], [-9.32, 9.69, 24.02], [-6.05, 11.85, 24.25], [-7.68, 7.43, 24.21], [-5.01, 13.39, 25.02], [-6.22, 6.76, 25.29], [-7.92, 9.27, 26.15], [-6.22, 13.6, 26.49], [-8.78, 13.73, 6.8], [-10.44, 11.47, 7.07], [-7.38, 15.1, 7.38], [1.55, 2.27, 7.76], [0.28, 3.26, 8.34], [2.88, 5.15, 8.75], [-9.18, 12.65, 9.42], [-8.21, 11.29, 10.07], [0.74, 3.04, 10.56], [-6.82, 11.9, 10.85], [1.48, 4.9, 11.0], [-7.23, 14.47, 11.84], [-9.5, 12.76, 12.09], [-10.57, 11.0, 12.3], [-8.15, 13.47, 12.86], [-7.1, 12.18, 13.55], [2.77, 3.76, 14.13], [0.38, 5.25, 14.31], [0.09, 1.02, 15.11], [1.56, 4.24, 15.62], [0.87, 2.35, 15.79], [-7.84, 11.19, 16.04], [0.24, 5.25, 16.88], [-8.47, 14.09, 17.13], [-9.16, 12.2, 17.3], [3.73, 4.8, 17.81], [-7.98, 11.19, 18.61], [1.05, 2.06, 18.78], [-0.5, 4.26, 19.36], [0.55, 2.97, 20.06], [-7.66, 10.75, 20.62], [1.92, 3.73, 20.72], [-6.87, 12.56, 21.08], [-9.03, 11.6, 22.05], [-7.28, 15.2, 22.16], [-8.34, 13.48, 22.05], [0.7, 5.1, 22.83], [1.7, 3.69, 23.31], [0.52, 1.35, 24.12], [-8.64, 12.2, 25.58], [1.65, 2.84, 24.94], [-7.66, 10.7, 24.81], [2.84, 4.26, 25.58], [0.69, 3.02, 26.46], [-2.29, 3.11, 6.8], [0.19, 6.16, 7.07], [-0.89, 4.48, 7.38], [0.77, 7.58, 7.76], [-0.5, 8.57, 8.34], [-2.04, 5.15, 8.75], [1.45, 7.34, 9.42], [2.42, 5.98, 10.07], [-0.05, 8.35, 10.56], [-0.33, 1.28, 10.85], [-3.45, 4.9, 11.0], [-0.74, 3.85, 11.84], [1.13, 7.45, 12.09], [0.06, 5.69, 12.3], [-1.66, 2.86, 12.86], [-0.61, 1.56, 13.55], [-2.16, 3.76, 14.13], [-4.54, 5.25, 14.31], [-0.7, 6.33, 15.11], [-3.36, 4.24, 15.62], [0.09, 7.65, 15.79], [2.79, 5.88, 16.04], [-4.69, 5.25, 16.88], [-1.98, 3.48, 17.13], [1.47, 6.89, 17.3], [-1.19, 4.8, 17.81], [2.65, 5.88, 18.61], [0.26, 7.37, 18.78], [-1.29, 9.57, 19.36], [-0.23, 8.27, 20.06], [2.97, 5.44, 20.62], [-3.02, 3.69, 20.82], [-0.32, 1.95, 21.13], [1.59, 6.23, 21.93], [-0.75, 4.53, 22.12], [-1.88, 2.82, 22.18], [-4.3, 5.0, 23.01], [-3.19, 3.68, 23.61], [0.29, 5.9, 24.23], [-1.81, 1.97, 25.92], [-3.04, 3.07, 25.42], [-0.47, 0.65, 25.61], [-1.9, 4.57, 25.85], [-0.46, 7.78, 26.02], [-8.54, 13.89, 38.91], [1.01, 5.93, 39.28], [2.99, 5.92, 36.43], [0.92, 3.27, 36.38], [-8.52, 13.88, 33.69], [1.02, 5.92, 33.69], [2.94, 5.84, 31.03], [0.84, 3.21, 30.95], [-8.42, 13.66, 27.36], [0.98, 5.88, 28.45], [-1.06, 3.28, 38.91], [-2.92, 5.93, 39.28], [-0.95, 5.92, 36.43], [-3.02, 3.27, 36.38], [-1.04, 3.26, 33.69], [-2.91, 5.92, 33.69], [-0.95, 5.92, 31.05], [-3.0, 3.25, 30.93], [-1.15, 3.44, 27.65], [-3.03, 5.9, 28.48], [-0.86, 8.59, 38.91], [-2.72, 11.24, 39.28], [-4.89, 5.92, 36.43], [-2.82, 8.58, 36.38], [-0.84, 8.57, 33.69], [-2.71, 11.23, 33.69], [-4.88, 5.94, 31.08], [-2.77, 8.64, 30.9], [-0.86, 8.59, 28.06], [-2.69, 11.48, 28.25], [-4.8, 8.59, 38.91], [-6.66, 11.24, 39.28], [-4.69, 11.23, 36.43], [-6.76, 8.58, 36.38], [-4.78, 8.57, 33.69], [-6.65, 11.23, 33.69], [-4.64, 11.26, 31.07], [-6.73, 8.6, 30.99], [-4.69, 8.62, 28.22], [-6.6, 11.16, 28.47], [-8.74, 8.59, 38.91], [-10.6, 11.24, 39.28], [-8.62, 11.23, 36.43], [-6.56, 13.88, 36.38], [-8.72, 8.57, 33.69], [-10.59, 11.23, 33.69], [-8.65, 11.25, 31.05], [-6.49, 13.9, 30.98], [-8.75, 8.68, 28.03], [-10.76, 11.15, 28.35]], "relaxed_positions_A": [[-3.07, 8.42, 6.8], [-4.74, 6.16, 7.07], [-1.68, 9.79, 7.38], [-4.16, 7.58, 7.76], [-5.43, 8.57, 8.34], [-2.83, 10.46, 8.75], [-3.47, 7.34, 9.42], [-2.5, 5.98, 10.07], [-4.97, 8.35, 10.56], [-1.12, 6.59, 10.85], [-4.23, 10.21, 11.0], [-1.52, 9.16, 11.84], [-3.8, 7.45, 12.09], [-4.86, 5.69, 12.3], [-2.44, 8.16, 12.86], [-1.39, 6.87, 13.55], [-2.94, 9.07, 14.13], [-5.32, 10.56, 14.31], [-5.62, 6.33, 15.11], [-4.14, 9.55, 15.62], [-4.83, 7.65, 15.79], [-2.13, 5.88, 16.04], [-5.47, 10.56, 16.88], [-2.77, 8.79, 17.13], [-3.45, 6.89, 17.3], [-1.98, 10.11, 17.81], [-2.28, 5.88, 18.61], [-4.66, 7.37, 18.78], [-6.21, 9.57, 19.36], [-5.16, 8.27, 20.06], [-1.95, 5.44, 20.62], [-3.83, 8.95, 20.91], [-1.17, 7.25, 21.07], [-3.43, 6.12, 22.04], [-1.55, 9.79, 22.12], [-2.61, 8.01, 22.24], [-5.21, 10.82, 22.96], [-4.14, 9.79, 23.95], [-4.91, 5.75, 24.4], [-2.54, 7.58, 24.21], [-3.67, 8.56, 25.12], [-1.34, 6.3, 25.09], [-2.82, 8.89, 26.71], [-5.18, 8.12, 26.06], [-8.0, 8.42, 6.8], [-5.52, 11.47, 7.07], [-6.6, 9.79, 7.38], [-4.94, 12.89, 7.76], [-6.21, 13.88, 8.34], [-7.75, 10.46, 8.75], [-4.25, 12.65, 9.42], [-3.29, 11.29, 10.07], [-5.75, 13.66, 10.56], [-6.04, 6.59, 10.85], [-9.15, 10.21, 11.0], [-6.45, 9.16, 11.84], [-4.58, 12.76, 12.09], [-5.65, 11.0, 12.3], [-7.36, 8.16, 12.86], [-6.31, 6.87, 13.55], [-7.86, 9.07, 14.13], [-10.25, 10.56, 14.31], [-6.4, 11.64, 15.11], [-9.07, 9.55, 15.62], [-5.62, 12.96, 15.79], [-2.91, 11.19, 16.04], [-10.39, 10.56, 16.88], [-7.69, 8.79, 17.13], [-4.24, 12.2, 17.3], [-6.9, 10.11, 17.81], [-3.06, 11.19, 18.61], [-5.44, 12.68, 18.78], [-6.99, 14.88, 19.36], [-5.94, 13.58, 20.06], [-2.73, 10.75, 20.62], [-8.74, 9.01, 20.87], [-6.09, 7.28, 21.09], [-4.29, 11.54, 21.72], [-6.69, 9.91, 22.54], [-7.56, 8.06, 22.21], [-10.27, 10.82, 22.97], [-9.39, 9.62, 23.93], [-6.01, 11.83, 24.24], [-7.69, 7.41, 24.13], [-5.04, 13.33, 24.91], [-6.33, 6.71, 25.32], [-7.9, 9.33, 26.03], [-6.19, 13.62, 26.39], [-8.78, 13.73, 6.8], [-10.44, 11.47, 7.07], [-7.38, 15.1, 7.38], [1.55, 2.27, 7.76], [0.28, 3.26, 8.34], [2.88, 5.15, 8.75], [-9.18, 12.65, 9.42], [-8.21, 11.29, 10.07], [0.74, 3.04, 10.56], [-6.82, 11.9, 10.85], [1.48, 4.9, 11.0], [-7.23, 14.47, 11.84], [-9.5, 12.76, 12.09], [-10.57, 11.0, 12.3], [-8.15, 13.47, 12.86], [-7.1, 12.18, 13.55], [2.77, 3.76, 14.13], [0.38, 5.25, 14.31], [0.09, 1.02, 15.11], [1.56, 4.24, 15.62], [0.87, 2.35, 15.79], [-7.84, 11.19, 16.04], [0.24, 5.25, 16.88], [-8.47, 14.09, 17.13], [-9.16, 12.2, 17.3], [3.73, 4.8, 17.81], [-7.98, 11.19, 18.61], [1.05, 2.06, 18.78], [-0.5, 4.26, 19.36], [0.55, 2.97, 20.06], [-7.66, 10.75, 20.62], [1.93, 3.72, 20.71], [-6.88, 12.57, 21.08], [-9.03, 11.61, 22.1], [-7.32, 15.21, 22.14], [-8.35, 13.49, 22.08], [0.7, 5.12, 22.83], [1.66, 3.72, 23.3], [0.44, 1.36, 24.16], [-8.55, 12.21, 25.33], [1.62, 2.79, 24.91], [-7.64, 10.62, 24.54], [2.8, 4.28, 25.57], [0.66, 2.99, 26.43], [-2.29, 3.11, 6.8], [0.19, 6.16, 7.07], [-0.89, 4.48, 7.38], [0.77, 7.58, 7.76], [-0.5, 8.57, 8.34], [-2.04, 5.15, 8.75], [1.45, 7.34, 9.42], [2.42, 5.98, 10.07], [-0.05, 8.35, 10.56], [-0.33, 1.28, 10.85], [-3.45, 4.9, 11.0], [-0.74, 3.85, 11.84], [1.13, 7.45, 12.09], [0.06, 5.69, 12.3], [-1.66, 2.86, 12.86], [-0.61, 1.56, 13.55], [-2.16, 3.76, 14.13], [-4.54, 5.25, 14.31], [-0.7, 6.33, 15.11], [-3.36, 4.24, 15.62], [0.09, 7.65, 15.79], [2.79, 5.88, 16.04], [-4.69, 5.25, 16.88], [-1.98, 3.48, 17.13], [1.47, 6.89, 17.3], [-1.19, 4.8, 17.81], [2.65, 5.88, 18.61], [0.26, 7.37, 18.78], [-1.29, 9.57, 19.36], [-0.23, 8.27, 20.06], [2.97, 5.44, 20.62], [-3.01, 3.69, 20.8], [-0.31, 1.95, 21.15], [1.57, 6.25, 21.87], [-0.78, 4.55, 22.14], [-1.89, 2.82, 22.17], [-4.33, 5.03, 22.99], [-3.27, 3.67, 23.58], [0.36, 5.92, 24.25], [-1.92, 2.06, 26.11], [-3.02, 3.19, 25.39], [-0.65, 0.72, 25.61], [-1.82, 4.56, 25.86], [-0.46, 7.83, 26.04], [-8.56, 13.94, 39.05], [0.99, 5.97, 39.42], [2.97, 5.97, 36.57], [0.9, 3.31, 36.52], [-8.54, 13.92, 33.84], [1.0, 5.96, 33.84], [2.95, 5.92, 31.09], [0.86, 3.27, 31.2], [-8.33, 13.59, 27.22], [0.97, 5.94, 28.55], [-1.08, 3.32, 39.05], [-2.94, 5.97, 39.42], [-0.97, 5.97, 36.57], [-3.04, 3.31, 36.52], [-1.07, 3.31, 33.84], [-2.93, 5.96, 33.84], [-0.97, 5.95, 31.11], [-3.05, 3.29, 31.17], [-1.03, 3.52, 27.71], [-2.99, 5.94, 28.54], [-0.88, 8.63, 39.05], [-2.74, 11.28, 39.42], [-4.91, 5.97, 36.57], [-2.84, 8.62, 36.52], [-0.86, 8.62, 33.84], [-2.73, 11.27, 33.84], [-4.89, 5.99, 31.13], [-2.82, 8.65, 31.1], [-0.95, 8.6, 28.01], [-2.66, 11.45, 28.43], [-4.82, 8.63, 39.05], [-6.68, 11.28, 39.42], [-4.71, 11.28, 36.57], [-6.78, 8.62, 36.52], [-4.8, 8.62, 33.84], [-6.67, 11.27, 33.84], [-4.68, 11.3, 31.14], [-6.74, 8.65, 31.18], [-4.62, 8.65, 28.2], [-6.58, 11.21, 28.55], [-8.76, 8.63, 39.05], [-10.62, 11.28, 39.42], [-8.64, 11.28, 36.57], [-6.58, 13.93, 36.52], [-8.74, 8.62, 33.84], [-10.61, 11.27, 33.84], [-8.64, 11.28, 31.1], [-6.54, 13.94, 31.22], [-8.64, 8.73, 27.87], [-10.74, 11.14, 28.41]], "largest_force_eV_per_A": 0.071}, "notes_on_the_results": {"warnings": ["The Fermi level has reached r²SCAN's own conduction band, whose carriers hold it back, so the barriers are less sure. The edges are read just behind the relaxed atoms.", "The joined cell has rearranged, moving an atom of O in Mg₂V₂O₇ by 1.9 Å and an atom of Th in ThTe by 1.2 Å, and another search could end elsewhere."]}, "run_times": ["structure search with the learned potential PET-MAD and D3 (226 atoms): 697 s on 16 vCPUs (AMD EPYC).", "r²SCAN+rVV10 potentials and edges of a bulk crystal in our DFT code (22 atoms): 8 s on 16 vCPUs (AMD EPYC).", "HSE06 band edges of a bulk crystal in our DFT code (22 atoms): 21 s on 16 vCPUs (Intel Xeon).", "r²SCAN+rVV10 relaxation of a slab in our DFT code, 3 runs (50 to 226 atoms): 119 to 4,390 s each on 16 vCPUs (Intel Xeon).", "r²SCAN+rVV10 single point of a slab in our DFT code (226 atoms): 385 s on 60 vCPUs (Intel Xeon).", "r²SCAN+rVV10 single point of a slab in our DFT code, 2 runs (50 to 176 atoms): 140 to 289 s each on 16 vCPUs (Intel Xeon)."]}